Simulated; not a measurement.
{"formula": "Sc3RhGa5", "space_group": "P-62m", "property": "plasma frequency and Fermi velocity", "method": {"name": "r²SCAN", "program": "The DFT code and BoltzTraP2 26.3.1", "known_error": "In our tests on 28 metals, its plasma frequencies missed the measured ones by 13% in the median and were mostly too high, most of all in the magnets Fe and FeSn, at 1.7 and 2.6 times the measured."}, "notes": ["BoltzTraP2 interpolated the bands from 126 irreducible k-points. The sums over the Fermi surface are at 300 K, without spin–orbit coupling. The plasma frequency is Drude's, unscreened. All electrons are taken to have one mean free path λ, which isn't calculated. Correlations that make electrons heavier are left out."], "structure": {"cell": {"a": 6.618, "c": 4.097}, "sites": [["Sc", "3f", 0.4158, 0, 0], ["Rh", "1a", 0, 0, 0], ["Ga", "2d", "1/3", "2/3", 0.5], ["Ga", "3g", 0.7578, 0, 0.5]], "relaxed_in": "r²SCAN", "starting_structure": "a guess, made by putting other elements into another crystal's structure, and relaxing or resizing it with learned potentials"}, "values": {"plasma_frequency_eV": 3.29, "rms_fermi_velocity_1e5_m_per_s": 4.99, "resistivity_times_mean_free_path_1e-16_ohm_m2": 23.6, "lowest_plasma_frequency_eV": 3.28, "highest_plasma_frequency_eV": 3.31, "resistivity_times_mean_free_path_along_best_axis_1e-16_ohm_m2": 22.9, "resistivity_times_mean_free_path_along_worst_axis_1e-16_ohm_m2": 24.0}, "ground_state": {"method": "r²SCAN", "program": "dft", "energy_above_hull_meV_per_atom": 0, "magnetic_order": "none"}, "notes_on_the_results": {"notes": ["The plasma frequency is 3.28 eV in the ab plane and 3.31 along c, with a root mean square of 3.29. On their own k-mesh, these sums have 0.29 states per eV and atom at the Fermi level.", "The resistivity times λ is 24.0 × 10⁻¹⁶ Ω m² in the ab plane and 22.9 along c, with a harmonic mean of 23.6."]}, "run_times": {"this_property": ["r²SCAN single point with band energies, 2 runs (9 atoms, 360 k-points): 17 s (bands at 48 k-points) and 24 s (bands at 126 k-points) on 4 vCPUs (Intel Xeon).", "r²SCAN single point with band energies (9 atoms, 360 k-points, bands at 320 k-points): 25 s on 16 vCPUs (AMD EPYC).", "BoltzTraP2, band interpolation and Boltzmann transport, 2 runs (9 atoms, 5 bands): 4 s (48 irreducible k-points) and 5 s (126 irreducible k-points) on 4 vCPUs (AMD EPYC).", "Together these used 10 vCPU-minutes."]}}